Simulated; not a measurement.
{"material": "Pnma TiSi(001) on F-43m BeTe(110)", "family": "metals on semiconductors and insulators", "design": {"substrate": "BeTe", "film": "TiSi", "fit": 1}, "method": "One abrupt interface between two stoichiometric slabs in vacuum, at 0 K, with the film strained to the substrate. Indices are on the axes of each space group's standard setting. Each crystal was relaxed beforehand in r²SCAN+rVV10 in VASP. The learned potential PET-MAD ranked its faces and endings, and with D3 chose the arrangement, and but for magnetic metals and some other magnets set the film's thinning and inner displacements and each slab's far face, which DFT holds as they are. r²SCAN+rVV10 in our DFT code (PAW, 480 eV, dipole correction) relaxed up to 6 Å on each side of the interface, and the same atoms of each slab alone, for up to three pairs of endings. The values are those of the pair with the highest work of separation less the cost of its two cuts, which is the potential's less what the bare slabs gain in DFT. Band edges are those of the unstrained bulk crystals in HSE06, plus any spin–orbit shift from r²SCAN in VASP, lined up by the atoms' potentials in each slab's middle, and followed to the interface along any field there.", "check_against_measurements": {"summary": "The barriers were compared with published measurements on 249 pairs, whatever face was measured and with a pair's two barriers related by its measured gap, and were 0.45 eV off for electrons and 0.53 for holes (root mean square), with the largest misses on wide gaps. Their differences between two substrates under one metal beat predicting none, though for electrons only narrowly without the gaps of over 5 eV, but those between two metals on one substrate didn't: they were 0.44 eV off against 0.38, though 70% of those measured at 0.2 eV or more had the right sign. The works were compared with those of 62 pairs, mostly from liquid drops on ceramics or glass and then raised by 28% (the median by which the solid metals' calculated surface energies exceed their liquids' measured surface tensions), and were 0.76 J/m² too high on average, most of all on nitrides, SiC and diamond, and their differences were worse than predicting none (1.04 against 0.54 J/m²). The dipole is unchecked. Where two metals' barriers were calculated to differ by 0.65 eV or more, the measured difference was typically a third of that, so a ranking of metals is the calculation's, and may not hold in real contacts. The 25 electron barriers that were calculated at 0.6 eV or less, with 1.5 eV or more for holes, were 0.5 eV too low on average. About a fifth of the library was added after this comparison: most of its magnets, ordered alloys and semimetals, every crystal of over 24 atoms, and those with Pr, Nd or a noble gas. Eleven electron barriers with those metals, seven of them Cr's, were then 0.77 eV off, or 0.43 without Cr on BN, which was 2.2 eV too low. Three more were stopped unfinished.", "properties": {"electron barrier": {"bar": "missed, with an error in a change of substrate of 0.63 eV, against a bar of 0.40 and 1.31 for predicting no change", "least_change_taken_as_resolved": "0.65 eV"}, "hole barrier": {"bar": "missed, with an error in a change of substrate of 0.80 eV, against a bar of 0.40 and 1.71 for predicting no change", "least_change_taken_as_resolved": "0.8 eV"}}, "failed": {"a barrier's change between two metals on one substrate": "an error of 0.44 eV, against a bar of 0.40 and 0.38 for predicting no change", "work of separation": "an error in a change of 1.04 J/m², against a bar of 0.45 and 0.54 for predicting no change"}}, "known_limit": "Against measurements of liquid metals on crystals with a gap, this method's works of separation did worse than predicting no change. They are those of ideal, clean faces, and can be many times the measured ones, above all on diamond, SiC and nitrides. Our DFT code often warns that a k-mesh, which is shifted off Γ, lacks the crystal's symmetry. For 107 bulk crystals with that warning, the HSE06 gaps were within 0.1 eV of VASP's. Its effect on the slabs is untested.", "warnings": ["Nothing tests how far the two crystals would react in time, or whether this interface could be grown. Other faces, endings or oxygen contents can give very different values."], "caution": "Some of these results are doubtful; see the notes after them.", "substrate": {"formula": "BeTe", "space_group": "F-43m", "lattice_lengths_A": [5.645, 5.645, 5.645], "face": "(110)", "cells_in_the_ending": 1, "outer_planes_before_relaxing": "BeTe, BeTe at 2.0 Å", "on_the_relaxed_bare_face": "each element's outermost atom lies at a depth of 0.0 Å for Te and 0.6 Å for Be", "hse06_gap_eV": 2.38, "r2scan_rvv10_gap_without_spin_orbit_coupling_eV": 2.3, "spin_orbit_coupling_included": true, "bare_ionisation_energy_eV": 5.42, "bare_electron_affinity_eV": 3.03}, "film": {"formula": "TiSi", "space_group": "Pnma", "lattice_lengths_A": [6.5, 3.627, 4.988], "face": "(001)", "cells_in_the_ending": 1, "outer_planes_before_relaxing": "TiSi, TiSi at 1.2 Å, TiSi at 2.5 Å", "on_the_relaxed_bare_face": "each element's outermost atom lies at a depth of 0.0 Å for Si and 0.2 Å for Ti", "note": "The lattice lengths are the unstrained crystal's, and the bare levels the strained film's.", "bare_work_function_eV": 4.07}, "fit": "6 cells of TiSi(001) on 6 of BeTe(110), with [010] along [1-1-2], in 135.2 Å² and 240 atoms; the film is strained by +0.3% and −4.7% in the plane and +1.2% along its normal", "values": {"electron_barrier_eV": 1.34, "hole_barrier_eV": 1.04, "work_of_separation_J_per_m2": 0.65, "shortest_distance_across_A": 2.24, "interface_dipole_eV": -0.3}, "standard_errors": {}, "definitions": {"electron_barrier_eV": "The substrate's conduction edge less the Fermi level.", "hole_barrier_eV": "The Fermi level less the substrate's valence edge.", "work_of_separation_J_per_m2": "The energy to part the interface into two relaxed slabs, with the film still strained.", "shortest_distance_across_A": "The shortest distance between an atom of the substrate and one of the film.", "interface_dipole_eV": "How far joining raises the film's levels against the substrate's, from where a common vacuum level puts them."}, "search": ["the learned potential PET-MAD, with D3's dispersion, relaxed 32 placings, and has a work of separation of 0.82 J/m² for this one", "BeTe ends, before relaxing and in one cell of its face, in BeTe, BeTe at 2.0 Å", "TiSi ends, before relaxing and in one cell of its face, in TiSi, TiSi at 1.2 Å, TiSi at 2.5 Å"], "other_endings": [], "bonding": "shortest distance across 2.24 Å (Si–Be, the film's atom first); contacts within 1.17 times their covalent radii and 0.7 Å of both atoms' shortest: Si–Be 2.2 per nm² at 2.24–2.36 Å, Ti–Be 4.4 per nm² at 2.60–2.97 Å, Si–Te 2.2 per nm² at 2.63–2.83 Å, Ti–Te 5.9 per nm² at 2.84–3.17 Å", "structure": {"cell_A": [[3.992, 5.645, 0.0], [-15.966, 11.29, 0.0], [0.0, 0.0, 44.8]], "symbols": "Be Te Be Te Be Te Be Te Be Te Be Te Be Te Be Te Be Te Be Te Be Te Be Te Be Te Be Te Be Te Be Te Be Te Be Te Be Te Be Te Be Te Be Te Be Te Be Te Be Te Be Te Be Te Be Te Be Te Be Te Be Te Be Te Be Te Be Te Be Te Be Te Be Te Be Te Be Te Be Te Be Te Be Te Be Te Be Te Be Te Be Te Be Te Be Te Be Te Be Te Be Te Be Te Be Te Be Te Be Te Be Te Be Te Be Te Be Te Be Te Ti Si Si Ti Ti Si Si Ti Ti Si Si Ti Ti Si Si Ti Ti Si Si Ti Ti Si Si Ti Ti Si Si Ti Ti Si Si Ti Ti Si Si Ti Ti Si Si Ti Ti Si Si Ti Ti Si Si Ti Ti Si Si Ti Ti Si Si Ti Ti Si Si Ti Ti Si Si Ti Ti Si Si Ti Ti Si Si Ti Ti Si Si Ti Ti Si Si Ti Ti Si Si Ti Ti Si Si Ti Ti Si Si Ti Ti Si Si Ti Ti Si Si Ti Ti Si Si Ti Ti Si Si Ti Ti Si Si Ti Ti Si Si Ti Ti Si Si Ti", "substrate_atoms": 120, "positions_from_the_learned_potential_A": [[-9.97, 13.7, 7.35], [-11.97, 12.59, 6.71], [-11.97, 11.3, 8.79], [-13.97, 9.88, 8.87], [-9.98, 14.1, 10.86], [-11.97, 12.69, 10.84], [-11.97, 11.29, 12.83], [-13.97, 9.88, 12.83], [-9.98, 14.11, 14.83], [-11.97, 12.7, 14.83], [-11.97, 11.29, 16.82], [-13.97, 9.88, 16.82], [-9.98, 14.11, 18.82], [-11.97, 12.7, 18.82], [-11.98, 11.25, 20.78], [-10.03, 15.55, 20.76], [-10.08, 14.02, 22.61], [-12.03, 12.62, 22.81], [-12.05, 11.18, 24.79], [-10.08, 15.49, 24.5], [-5.98, 8.06, 7.35], [-7.98, 6.95, 6.71], [-7.98, 5.66, 8.79], [-5.98, 9.88, 8.87], [-5.99, 8.46, 10.86], [-7.98, 7.04, 10.84], [-7.98, 5.64, 12.83], [-5.99, 9.88, 12.83], [-5.99, 8.47, 14.83], [-7.98, 7.06, 14.83], [-7.98, 5.64, 16.82], [-5.99, 9.88, 16.82], [-5.99, 8.47, 18.82], [-7.98, 7.06, 18.82], [-7.94, 5.67, 20.84], [-5.96, 9.92, 20.77], [-5.96, 8.47, 22.68], [-7.89, 7.08, 22.88], [-7.77, 5.89, 25.14], [-5.97, 10.15, 24.45], [-9.97, 8.06, 7.35], [-7.98, 12.59, 6.71], [-7.98, 11.3, 8.79], [-9.98, 9.88, 8.87], [-9.98, 8.46, 10.86], [-7.98, 12.69, 10.84], [-7.98, 11.29, 12.83], [-9.98, 9.88, 12.83], [-9.98, 8.47, 14.83], [-7.98, 12.7, 14.83], [-7.98, 11.29, 16.82], [-9.98, 9.88, 16.82], [-9.98, 8.47, 18.82], [-7.98, 12.7, 18.82], [-7.98, 11.3, 20.78], [-9.96, 9.88, 20.8], [-9.88, 8.46, 22.76], [-8.01, 12.8, 22.74], [-8.04, 11.25, 24.51], [-9.91, 9.73, 24.82], [-1.99, 8.06, 7.35], [-3.99, 6.95, 6.71], [-3.99, 5.66, 8.79], [-5.98, 4.24, 8.87], [-1.99, 8.46, 10.86], [-3.99, 7.04, 10.84], [-3.99, 5.64, 12.83], [-5.99, 4.23, 12.83], [-2.0, 8.47, 14.83], [-3.99, 7.06, 14.83], [-3.99, 5.64, 16.82], [-5.99, 4.23, 16.82], [-2.0, 8.47, 18.82], [-3.99, 7.06, 18.82], [-4.0, 5.69, 20.85], [-5.96, 4.25, 20.81], [-1.94, 8.51, 22.78], [-3.96, 7.14, 22.89], [-4.05, 5.8, 24.97], [-5.92, 4.28, 24.78], [-13.97, 13.7, 7.35], [0.01, 1.3, 6.71], [0.0, 0.01, 8.79], [2.0, 4.24, 8.87], [-13.97, 14.1, 10.86], [0.0, 1.4, 10.84], [0.0, 0.0, 12.83], [2.0, 4.23, 12.83], [2.0, 2.82, 14.83], [0.0, 1.41, 14.83], [-15.97, 11.29, 16.82], [2.0, 4.23, 16.82], [2.0, 2.82, 18.82], [-0.0, 1.41, 18.82], [3.93, 5.65, 20.8], [1.97, 4.21, 20.81], [1.94, 2.75, 22.74], [-0.08, 1.39, 22.84], [3.82, 5.51, 24.75], [1.93, 4.05, 24.77], [-1.99, 2.41, 7.35], [0.01, 6.95, 6.71], [0.0, 5.66, 8.79], [-1.99, 4.24, 8.87], [-1.99, 2.81, 10.86], [0.0, 7.04, 10.84], [-0.0, 5.64, 12.83], [-2.0, 4.23, 12.83], [-2.0, 2.82, 14.83], [0.0, 7.06, 14.83], [0.0, 5.64, 16.82], [-2.0, 4.23, 16.82], [-2.0, 2.82, 18.82], [0.0, 7.06, 18.82], [0.0, 5.66, 20.82], [-2.01, 4.26, 20.8], [-2.03, 2.76, 22.67], [0.0, 7.03, 22.86], [0.02, 5.61, 24.95], [-2.13, 4.38, 24.59], [-4.68, 8.27, 37.98], [-2.27, 8.68, 38.09], [-5.02, 10.63, 37.15], [-7.52, 10.27, 36.86], [-3.04, 9.22, 35.63], [-5.54, 8.87, 35.56], [-8.19, 10.75, 34.47], [-5.71, 11.11, 34.4], [-4.84, 8.38, 33.13], [-2.36, 8.74, 33.03], [-5.02, 10.62, 31.98], [-7.5, 10.26, 31.88], [-3.03, 9.2, 30.59], [-5.53, 8.86, 30.55], [-8.18, 10.76, 29.43], [-5.7, 11.1, 29.39], [-4.89, 8.39, 28.17], [-2.39, 8.72, 27.89], [-5.01, 10.59, 26.98], [-7.52, 10.12, 26.87], [-10.0, 12.03, 37.98], [-7.59, 12.44, 38.09], [-10.35, 14.39, 37.15], [-12.84, 14.03, 36.86], [-8.37, 12.99, 35.63], [-10.86, 12.64, 35.56], [-13.51, 14.51, 34.47], [-11.03, 14.87, 34.4], [-10.16, 12.14, 33.13], [-7.68, 12.5, 33.03], [-10.34, 14.38, 31.98], [-12.83, 14.02, 31.88], [-8.36, 12.98, 30.61], [-10.85, 12.63, 30.57], [-13.5, 14.53, 29.43], [-11.0, 14.86, 29.39], [-10.13, 12.18, 28.23], [-7.7, 12.5, 27.79], [-10.2, 14.26, 26.93], [-12.73, 13.94, 26.95], [0.64, 4.5, 37.98], [3.05, 4.91, 38.09], [0.3, 6.86, 37.15], [-2.19, 6.51, 36.86], [2.28, 5.46, 35.63], [-0.22, 5.11, 35.56], [-2.87, 6.98, 34.47], [-0.38, 7.34, 34.4], [0.48, 4.62, 33.13], [2.96, 4.98, 33.03], [0.3, 6.86, 31.98], [-2.19, 6.5, 31.86], [2.28, 5.46, 30.61], [-0.21, 5.1, 30.53], [-2.9, 6.97, 29.41], [-0.38, 7.33, 29.33], [0.55, 4.66, 28.15], [3.04, 4.99, 27.84], [0.44, 6.85, 26.82], [-2.01, 6.38, 26.92], [-6.67, 5.44, 37.98], [-4.26, 5.85, 38.09], [-7.02, 7.8, 37.15], [-9.51, 7.45, 36.86], [-5.04, 6.4, 35.63], [-7.54, 6.05, 35.56], [-10.18, 7.92, 34.47], [-7.7, 8.29, 34.4], [-6.84, 5.56, 33.13], [-4.36, 5.92, 33.03], [-7.02, 7.8, 31.98], [-9.5, 7.43, 31.87], [-5.04, 6.4, 30.61], [-7.52, 6.03, 30.53], [-10.2, 7.9, 29.44], [-7.69, 8.26, 29.35], [-6.87, 5.56, 28.11], [-4.38, 5.98, 27.74], [-6.94, 7.71, 26.83], [-9.42, 7.48, 26.9], [-12.0, 9.21, 37.98], [-9.59, 9.62, 38.09], [-12.34, 11.57, 37.15], [-14.83, 11.21, 36.86], [-10.36, 10.16, 35.63], [-12.86, 9.82, 35.56], [-15.51, 11.69, 34.47], [-13.02, 12.05, 34.4], [-12.16, 9.32, 33.13], [-9.68, 9.68, 33.03], [-12.34, 11.56, 31.98], [-14.82, 11.2, 31.88], [-10.35, 10.16, 30.63], [-12.84, 9.8, 30.58], [-15.5, 11.68, 29.46], [-13.01, 12.05, 29.39], [-12.18, 9.3, 28.25], [-9.73, 9.72, 28.01], [-12.14, 11.51, 27.0], [-14.58, 11.12, 27.02], [-1.35, 1.68, 37.98], [1.06, 2.09, 38.09], [-1.7, 4.04, 37.15], [-4.19, 3.68, 36.86], [0.28, 2.64, 35.63], [-2.21, 2.29, 35.56], [-4.86, 4.16, 34.47], [-2.38, 4.52, 34.4], [-1.52, 1.8, 33.13], [0.97, 2.15, 33.03], [-1.7, 4.04, 31.98], [-4.19, 3.68, 31.85], [0.29, 2.64, 30.61], [-2.21, 2.28, 30.54], [-4.88, 4.19, 29.38], [-2.39, 4.52, 29.36], [-1.52, 1.74, 28.19], [0.96, 2.16, 27.9], [-1.51, 3.87, 27.05], [-4.08, 3.66, 26.88]], "relaxed_positions_A": [[-9.97, 13.7, 7.35], [-11.97, 12.59, 6.71], [-11.97, 11.3, 8.79], [-13.97, 9.88, 8.87], [-9.98, 14.1, 10.86], [-11.97, 12.69, 10.84], [-11.97, 11.29, 12.83], [-13.97, 9.88, 12.83], [-9.98, 14.11, 14.83], [-11.97, 12.7, 14.83], [-11.97, 11.29, 16.82], [-13.97, 9.88, 16.82], [-9.98, 14.11, 18.82], [-11.97, 12.7, 18.82], [-11.99, 11.25, 20.8], [-10.03, 15.54, 20.75], [-10.09, 14.02, 22.6], [-12.03, 12.61, 22.82], [-12.06, 11.11, 24.81], [-10.16, 15.54, 24.46], [-5.98, 8.06, 7.35], [-7.98, 6.95, 6.71], [-7.98, 5.66, 8.79], [-5.98, 9.88, 8.87], [-5.99, 8.46, 10.86], [-7.98, 7.04, 10.84], [-7.98, 5.64, 12.83], [-5.99, 9.88, 12.83], [-5.99, 8.47, 14.83], [-7.98, 7.06, 14.83], [-7.98, 5.64, 16.82], [-5.99, 9.88, 16.82], [-5.99, 8.47, 18.82], [-7.98, 7.06, 18.82], [-7.95, 5.68, 20.86], [-5.97, 9.92, 20.77], [-5.98, 8.52, 22.74], [-7.9, 7.09, 22.89], [-7.74, 5.95, 25.27], [-6.02, 10.24, 24.48], [-9.97, 8.06, 7.35], [-7.98, 12.59, 6.71], [-7.98, 11.3, 8.79], [-9.98, 9.88, 8.87], [-9.98, 8.46, 10.86], [-7.98, 12.69, 10.84], [-7.98, 11.29, 12.83], [-9.98, 9.88, 12.83], [-9.98, 8.47, 14.83], [-7.98, 12.7, 14.83], [-7.98, 11.29, 16.82], [-9.98, 9.88, 16.82], [-9.98, 8.47, 18.82], [-7.98, 12.7, 18.82], [-7.98, 11.29, 20.79], [-9.97, 9.88, 20.79], [-9.9, 8.46, 22.75], [-8.03, 12.8, 22.7], [-8.11, 11.51, 24.7], [-9.93, 9.72, 24.8], [-1.99, 8.06, 7.35], [-3.99, 6.95, 6.71], [-3.99, 5.66, 8.79], [-5.98, 4.24, 8.87], [-1.99, 8.46, 10.86], [-3.99, 7.04, 10.84], [-3.99, 5.64, 12.83], [-5.99, 4.23, 12.83], [-2.0, 8.47, 14.83], [-3.99, 7.06, 14.83], [-3.99, 5.64, 16.82], [-5.99, 4.23, 16.82], [-2.0, 8.47, 18.82], [-3.99, 7.06, 18.82], [-3.99, 5.72, 20.88], [-5.96, 4.27, 20.82], [-1.94, 8.56, 22.83], [-3.96, 7.2, 22.92], [-4.0, 5.87, 25.0], [-5.88, 4.38, 24.83], [-13.97, 13.7, 7.35], [0.01, 1.3, 6.71], [0.0, 0.01, 8.79], [2.0, 4.24, 8.87], [-13.97, 14.1, 10.86], [0.0, 1.4, 10.84], [0.0, 0.0, 12.83], [2.0, 4.23, 12.83], [2.0, 2.82, 14.83], [0.0, 1.41, 14.83], [-15.97, 11.29, 16.82], [2.0, 4.23, 16.82], [2.0, 2.82, 18.82], [0.0, 1.41, 18.82], [3.94, 5.65, 20.82], [1.97, 4.21, 20.82], [1.95, 2.75, 22.77], [-0.08, 1.4, 22.86], [3.79, 5.58, 24.84], [1.93, 4.04, 24.8], [-1.99, 2.41, 7.35], [0.01, 6.95, 6.71], [0.0, 5.66, 8.79], [-1.99, 4.24, 8.87], [-1.99, 2.81, 10.86], [0.0, 7.04, 10.84], [0.0, 5.64, 12.83], [-2.0, 4.23, 12.83], [-2.0, 2.82, 14.83], [0.0, 7.06, 14.83], [0.0, 5.64, 16.82], [-2.0, 4.23, 16.82], [-2.0, 2.82, 18.82], [0.0, 7.06, 18.82], [0.0, 5.67, 20.83], [-2.01, 4.28, 20.79], [-2.02, 2.78, 22.66], [0.01, 7.07, 22.86], [0.06, 5.65, 24.96], [-2.09, 4.4, 24.6], [-4.65, 8.19, 38.06], [-2.24, 8.6, 38.17], [-5.0, 10.55, 37.23], [-7.49, 10.19, 36.94], [-3.02, 9.15, 35.71], [-5.51, 8.8, 35.64], [-8.16, 10.67, 34.55], [-5.68, 11.03, 34.48], [-4.81, 8.3, 33.21], [-2.33, 8.66, 33.11], [-4.99, 10.54, 32.06], [-7.49, 10.19, 31.92], [-3.01, 9.13, 30.65], [-5.51, 8.77, 30.59], [-8.12, 10.8, 29.42], [-5.65, 11.02, 29.48], [-4.89, 8.33, 28.18], [-2.37, 8.64, 27.88], [-5.09, 10.57, 27.04], [-7.59, 10.2, 26.88], [-9.97, 11.95, 38.06], [-7.56, 12.36, 38.17], [-10.32, 14.31, 37.23], [-12.81, 13.95, 36.94], [-8.34, 12.91, 35.71], [-10.83, 12.56, 35.64], [-13.48, 14.43, 34.55], [-11.0, 14.79, 34.48], [-10.14, 12.07, 33.21], [-7.65, 12.43, 33.11], [-10.32, 14.31, 32.06], [-12.81, 13.96, 31.93], [-8.35, 12.91, 30.75], [-10.82, 12.55, 30.62], [-13.47, 14.45, 29.46], [-10.95, 14.77, 29.39], [-10.07, 12.09, 28.28], [-8.13, 12.74, 26.71], [-10.1, 14.16, 26.93], [-12.68, 13.87, 26.96], [0.67, 4.42, 38.06], [3.08, 4.84, 38.17], [0.33, 6.79, 37.23], [-2.17, 6.43, 36.94], [2.31, 5.38, 35.71], [-0.19, 5.03, 35.64], [-2.84, 6.91, 34.55], [-0.36, 7.27, 34.48], [0.51, 4.54, 33.21], [2.99, 4.9, 33.11], [0.33, 6.78, 32.06], [-2.18, 6.43, 31.9], [2.33, 5.37, 30.67], [-0.19, 5.03, 30.59], [-2.88, 6.91, 29.43], [-0.37, 7.25, 29.37], [0.56, 4.58, 28.22], [3.06, 4.91, 27.85], [0.5, 6.77, 26.87], [-1.97, 6.27, 26.97], [-6.65, 5.37, 38.06], [-4.24, 5.78, 38.17], [-6.99, 7.73, 37.23], [-9.48, 7.37, 36.94], [-5.01, 6.32, 35.71], [-7.51, 5.97, 35.64], [-10.16, 7.85, 34.55], [-7.67, 8.21, 34.48], [-6.81, 5.48, 33.21], [-4.33, 5.84, 33.11], [-6.99, 7.72, 32.06], [-9.48, 7.37, 31.91], [-4.99, 6.3, 30.67], [-7.48, 5.97, 30.58], [-10.29, 7.77, 29.41], [-7.74, 8.23, 29.43], [-6.89, 5.5, 28.11], [-4.36, 5.88, 27.8], [-7.01, 7.71, 26.87], [-9.56, 7.46, 26.89], [-11.97, 9.13, 38.06], [-9.56, 9.54, 38.17], [-12.31, 11.49, 37.23], [-14.8, 11.13, 36.94], [-10.33, 10.09, 35.71], [-12.83, 9.74, 35.64], [-15.48, 11.61, 34.55], [-13.0, 11.97, 34.48], [-12.13, 9.24, 33.21], [-9.65, 9.6, 33.11], [-12.31, 11.48, 32.06], [-14.81, 11.14, 31.93], [-10.28, 10.06, 30.7], [-12.81, 9.74, 30.62], [-15.46, 11.61, 29.46], [-12.97, 11.98, 29.43], [-12.14, 9.23, 28.27], [-9.69, 9.64, 28.13], [-12.08, 11.45, 27.03], [-14.51, 11.02, 27.04], [-1.32, 1.6, 38.06], [1.09, 2.01, 38.17], [-1.67, 3.96, 37.23], [-4.16, 3.61, 36.94], [0.31, 2.56, 35.71], [-2.19, 2.21, 35.64], [-4.83, 4.08, 34.55], [-2.35, 4.44, 34.48], [-1.49, 1.72, 33.21], [0.99, 2.08, 33.11], [-1.67, 3.96, 32.06], [-4.17, 3.61, 31.9], [0.33, 2.55, 30.66], [-2.19, 2.21, 30.59], [-4.88, 4.11, 29.41], [-2.39, 4.45, 29.42], [-1.48, 1.67, 28.24], [1.01, 2.08, 27.88], [-1.49, 3.78, 27.09], [-4.06, 3.58, 26.89]], "largest_force_eV_per_A": 0.032}, "notes_on_the_results": {"warnings": ["The joined cell has rearranged, moving an atom of Si in TiSi by 1.5 Å, and another search could end elsewhere."]}, "run_times": ["structure search with the learned potential PET-MAD and D3 (240 atoms): 408 s on 16 vCPUs (AMD EPYC).", "r²SCAN+rVV10 potentials and edges of a bulk crystal in our DFT code (2 atoms): 4 s on 16 vCPUs (AMD EPYC).", "HSE06 band edges of a bulk crystal in our DFT code (2 atoms): 6 s on 16 vCPUs (Intel Xeon).", "r²SCAN+rVV10 relaxation of a slab in our DFT code, 3 runs (120 to 240 atoms): 93 to 729 s each on 16 vCPUs (AMD EPYC, Intel Xeon).", "r²SCAN+rVV10 single point of a slab in our DFT code (240 atoms): 429 s on 60 vCPUs (Intel Xeon).", "r²SCAN+rVV10 single point of a slab in our DFT code, 2 runs (120 atoms): 94 to 584 s each on 16 vCPUs (AMD EPYC, Intel Xeon)."]}